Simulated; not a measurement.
{"formula": "KGaH2", "space_group": "Pnma", "property": "effective masses", "method": {"name": "r²SCAN without spin–orbit coupling or phonons, as the bare bands' conductivity masses, averaged over each edge's carriers at 300 K", "program": "The DFT code and BoltzTraP2 26.3.1", "known_error": "In our tests against HSE06 with spin–orbit coupling, r²SCAN's mean masses were 8% off for the electrons of 12 semiconductors and 13% off for the holes of nine, which were mostly too light."}, "notes": ["A carrier's mass is the harmonic mean over directions.", "The distance to the next band is the least at one k-point, among the states within 0.1 eV of the edge.", "Coordinates of k are in the reciprocal axes of the conventional cell.", "The remaining notes are on the crystal's structure and ground state.", "The gap in r²SCAN is typically 20 to 30% too narrow, by our tests."], "structure": {"cell": {"a": 7.185, "b": 4.427, "c": 8.944}, "sites": [["K", "4c", 0.1245, 0.25, 0.1721], ["Ga", "4c", 0.065, 0.25, 0.538], ["H", "4c", 0.1007, 0.25, 0.7191], ["H", "4c", 0.2865, 0.25, 0.4852]], "relaxed_in": "r²SCAN", "starting_structure": "a guess, made by putting other elements into another crystal's structure, and relaxing or resizing it with learned potentials"}, "values": {"electron_mass_mₑ": 0.27, "electron_masses_by_direction_mₑ": {"along b": 0.11, "along a": 0.79, "along c": 1.9}, "electron_density_of_states_mass_mₑ": 0.88, "effective_density_of_conduction_states_at_300_K_per_cm3": 2.1e+19, "conduction_bottom_at": "near k = (0.47, 0, 0)", "distance_to_the_next_conduction_band_eV": 0.0, "hole_mass_mₑ": 0.31, "hole_masses_by_direction_mₑ": {"along b": 0.1, "along c": 13, "along a": 16}, "hole_density_of_states_mass_mₑ": 2.0, "effective_density_of_valence_states_at_300_K_per_cm3": 7.2e+19, "valence_top_at": "Γ", "distance_to_the_next_valence_band_eV": 0.0}, "ground_state": {"method": "r²SCAN", "program": "dft", "energy_above_hull_meV_per_atom": 0, "magnetic_order": "none"}, "run_times": {"this_property": ["r²SCAN single point with band energies, 6 runs (16 atoms, 36 k-points): from 9 s (bands at 45 k-points) to 18 s (bands at 320 k-points) on 16 vCPUs, summing to 81 s.", "BoltzTraP2, band interpolation and Boltzmann transport (16 atoms, 6 bands, 703 irreducible k-points): 15 s on 4 vCPUs (AMD EPYC).", "Together these used 23 vCPU-minutes."]}}